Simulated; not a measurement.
{"formula": "AuOF", "space_group": "R-3", "property": "orbital make-up of the electronic states", "method": {"name": "r²SCAN, with Löwdin's projections of the states", "program": "our DFT code", "known_error": "In our tests on 61 crystals, our DFT code and VASP agreed within 0.05 eV on a centre and 1 point on a share nine times in ten, but another choice of orbitals often changes a share by 10 to 60% of itself, and typically moves a centre by 0.1 eV, or by 0.3 for an early metal's d and 0.7 for a metal's p."}, "notes": ["Our DFT code projects the states on free atoms' orbitals, made orthogonal by Löwdin's method, and our own script averages over energy, so counts and shares are approximate.", "A shell's centre is the mean energy of the middle 80% of its filled states, over all its element's atoms, and its marks are the means around their 10% and 90% points. Its count includes its share of the bonds, so a formally empty shell has one too.", "What a shell has below the lowest energy that is counted, as in the 2s bands of N, O and F, is left out, so its count can be short.", "Energies are from the valence-band top, and states are counted down to −12 eV. A shell may have gaps between its marks, so its centre is a mean and needn't be a level. Weight in a distant band can pull a mark far out, and the centre too.", "The shares of the highest filled and the lowest empty state are means over any states that are degenerate with them. Those within 0.3 eV can differ, since a flatter band nearby can outweigh that state.", "The rest of the states lies in shells that aren't named, such as most elements' outer s, or in no orbital, as between the atoms. Most metals' empty p shells aren't projected on, so their neighbours' counts and shares take in part of that weight.", "These states are calculated without spin–orbit coupling, which would split Au 5d.", "The remaining notes are on the crystal's structure and ground state.", "In our tests on compounds of Rh, Ir, Pd, Pt or Au with oxygen or a halogen, the gap in r²SCAN was typically 30 to 50% narrower than HSE06's, which may itself be too wide."], "structure": {"cell": {"a": 13.35, "c": 6.239}, "sites": [["Au", "18f", 0.0537, 0.4658, 0.1795], ["O", "18f", 0.0054, 0.5837, 0.1201], ["F", "18f", 0.0725, 0.2136, 0.7899]], "relaxed_in": "r²SCAN", "starting_structure": "a guess, made by putting other elements into another crystal's structure, and relaxing or resizing it with learned potentials"}, "values": {"filled_shells": {"Au 5d": {"electrons_per_atom": 8.7, "centre_eV": -3.2, "lower_mark_eV": -6.4, "upper_mark_eV": -0.7}, "O 2p": {"electrons_per_atom": 4.8, "centre_eV": -3.66, "lower_mark_eV": -7.0, "upper_mark_eV": -0.4}, "F 2p": {"electrons_per_atom": 5.6, "centre_eV": -2.28, "lower_mark_eV": -4.8, "upper_mark_eV": -0.6}}, "shares_within_0.3_eV_of_the_valence_band_top_percent": {"O 2p": 41, "Au 5d": 37, "F 2p": 18, "the rest": 4}, "shares_within_0.3_eV_of_the_conduction_band_bottom_percent": {"Au 5d": 49, "O 2p": 27, "F 2p": 15, "the rest": 10}, "shares_of_the_highest_filled_state_percent": {"O 2p": 47, "Au 5d": 35, "F 2p": 17, "the rest": 2}, "shares_of_the_lowest_empty_state_percent": {"Au 5d": 50, "O 2p": 25, "F 2p": 14, "the rest": 10}}, "ground_state": {"method": "r²SCAN", "program": "our DFT code", "energy_above_hull_meV_per_atom": 0, "magnetic_order": "none"}, "run_times": {"this_property": ["Our DFT code, r²SCAN single point with density of states (18 atoms, 5×5×5 k-mesh, 10×10×10 k-mesh for the density of states): 32 s on 16 vCPUs (AMD EPYC)."]}}